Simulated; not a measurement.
{"material": "amorphous Si₆₆Y₂₃La₁₁ oxide", "family": "silicate, aluminate and oxynitride glasses", "design": {"Al": 0, "Mg": 0, "Sr": 0, "La": 11, "Y": 23, "Sc": 0, "Ta": 0, "Ti": 0, "nitrogen": 0}, "nominal_atomic_percent": {"Si": 23.32, "Y": 8.13, "La": 3.89, "O": 64.66}, "method": "One small cell of this glass, which a learned potential quenched from the melt. r²SCAN in the DFT code relaxed the atoms without spin, in a cell whose volume the potential had set, and HSE06 was run on the result. A gap lies between a cell's highest filled and lowest empty levels at Γ, so tail and defect states count. The formation energy is from the elements' crystals and O₂ and N₂ molecules, with no correction. The quench is many orders of magnitude faster than any real melt's, and the glass has no hydrogen or pores, so a deposited film may be denser or lighter. This composition may crystallise or unmix when it is really melted.", "check_against_measurements": "None of these values has been checked against measurements.", "atoms_in_the_cell": {"La": 3, "O": 53, "Si": 19, "Y": 7}, "shows_crystalline_order": false, "formation_energy_ev_per_atom": -3.21, "r2scan_gap_ev": 4.696, "hse06_gap_ev": 5.914, "relaxation": {"converged": true, "steps": 6, "energy_change_ev": -0.095, "largest_force_left_ev_per_angstrom": 0.037}, "structure_from_the_learned_potential": {"cubic_cell_side_angstrom": 10.56, "positions_angstrom": {"La": [[9.472, 1.221, 5.887], [7.814, 5.261, 0.351], [2.274, 9.673, 2.19]], "O": [[4.784, 10.052, 8.754], [6.402, 3.037, 0.271], [3.782, 0.473, 3.184], [10.318, 9.063, 2.651], [6.293, 0.621, 2.074], [5.759, 3.148, 6.626], [9.634, 8.684, 8.092], [1.753, 5.818, 7.963], [0.636, 3.213, 1.148], [1.252, 1.772, 5.85], [8.501, 7.221, 1.773], [4.09, 4.311, 10.382], [4.185, 1.737, 9.969], [8.459, 3.009, 7.322], [2.503, 3.219, 7.714], [7.174, 9.11, 3.739], [10.05, 7.119, 4.437], [1.493, 4.825, 2.947], [6.949, 3.942, 2.9], [8.917, 3.063, 4.629], [0.07, 4.127, 7.96], [8.049, 6.921, 6.554], [8.961, 3.268, 9.909], [3.732, 1.661, 5.914], [1.707, 8.473, 4.159], [4.458, 2.576, 1.917], [3.254, 7.145, 6.292], [5.723, 1.828, 4.307], [1.701, 4.543, 5.605], [5.945, 6.353, 2.926], [8.465, 6.661, 9.072], [4.251, 4.543, 3.941], [9.387, 4.634, 2.44], [10.239, 1.44, 8.27], [1.039, 1.363, 2.874], [3.507, 7.334, 2.39], [10.355, 8.546, 0.162], [10.307, 0.77, 0.497], [8.991, 2.136, 2.208], [5.382, 6.425, 0.487], [1.81, 8.232, 8.501], [10.05, 9.727, 5.186], [2.585, 10.229, 10.435], [2.501, 0.652, 8.111], [3.927, 6.666, 8.905], [0.217, 5.728, 0.562], [6.916, 8.774, 7.936], [8.125, 9.715, 1.271], [5.606, 8.72, 1.635], [6.061, 0.451, 6.615], [6.661, 5.352, 5.024], [7.231, 0.556, 9.021], [6.156, 5.2, 8.951]], "Si": [[9.598, 2.933, 8.463], [0.039, 1.802, 1.683], [0.085, 8.59, 4.243], [9.339, 8.551, 1.426], [1.5, 4.399, 7.201], [6.806, 9.611, 2.28], [2.454, 1.786, 6.926], [4.82, 5.623, 9.715], [5.385, 1.792, 5.919], [5.012, 7.216, 1.871], [6.27, 10.261, 8.086], [2.798, 7.128, 7.815], [0.38, 4.705, 1.775], [5.809, 4.88, 3.752], [8.26, 7.836, 7.882], [4.807, 2.923, 0.326], [8.511, 3.437, 3.159], [5.062, 1.376, 2.891], [3.577, 0.366, 9.375]], "Y": [[2.338, 2.941, 4.006], [7.14, 4.706, 7.055], [2.54, 6.385, 4.35], [7.918, 1.408, 0.225], [7.909, 7.141, 4.336], [0.143, 6.851, 9.289], [0.523, 10.124, 9.212]]}}, "structure_relaxed_by_dft": {"cubic_cell_side_angstrom": 10.56, "positions_angstrom": {"La": [[9.435, 1.19, 5.888], [7.842, 5.312, 0.369], [2.255, 9.655, 2.197]], "O": [[4.782, 10.045, 8.752], [6.417, 3.044, 0.254], [3.726, 0.516, 3.174], [10.307, 9.08, 2.658], [6.255, 0.603, 2.044], [5.751, 3.124, 6.601], [9.636, 8.69, 8.096], [1.763, 5.813, 7.957], [0.611, 3.223, 1.138], [1.257, 1.789, 5.847], [8.49, 7.257, 1.762], [4.098, 4.305, 10.369], [4.208, 1.722, 9.976], [8.452, 2.994, 7.325], [2.511, 3.211, 7.709], [7.222, 9.155, 3.726], [10.025, 7.112, 4.428], [1.485, 4.819, 2.953], [6.94, 3.933, 2.882], [8.868, 3.046, 4.634], [0.07, 4.126, 7.936], [8.065, 6.905, 6.596], [8.974, 3.289, 9.896], [3.728, 1.644, 5.911], [1.69, 8.45, 4.153], [4.482, 2.583, 1.913], [3.266, 7.151, 6.294], [5.718, 1.784, 4.299], [1.726, 4.557, 5.612], [5.947, 6.36, 2.94], [8.502, 6.681, 9.117], [4.271, 4.533, 3.948], [9.378, 4.633, 2.462], [10.249, 1.447, 8.266], [0.999, 1.387, 2.882], [3.51, 7.348, 2.401], [10.385, 8.571, 0.172], [10.312, 0.781, 0.477], [8.969, 2.138, 2.188], [5.373, 6.425, 0.5], [1.83, 8.227, 8.497], [10.033, 9.707, 5.2], [2.584, 10.223, 10.432], [2.512, 0.658, 8.111], [3.936, 6.656, 8.897], [0.196, 5.743, 0.591], [6.92, 8.767, 7.94], [8.125, 9.736, 1.233], [5.62, 8.705, 1.661], [6.065, 0.434, 6.607], [6.697, 5.335, 5.018], [7.234, 0.562, 8.989], [6.182, 5.218, 8.973]], "Si": [[9.6, 2.939, 8.449], [0.017, 1.815, 1.671], [0.07, 8.58, 4.244], [9.346, 8.575, 1.421], [1.511, 4.391, 7.207], [6.826, 9.612, 2.266], [2.457, 1.786, 6.927], [4.831, 5.624, 9.723], [5.377, 1.765, 5.915], [5.016, 7.215, 1.883], [6.267, 10.248, 8.081], [2.804, 7.122, 7.809], [0.37, 4.699, 1.787], [5.827, 4.881, 3.748], [8.267, 7.831, 7.908], [4.819, 2.926, 0.32], [8.502, 3.423, 3.161], [5.043, 1.361, 2.876], [3.579, 0.36, 9.378]], "Y": [[2.304, 2.925, 4.032], [7.121, 4.676, 7.054], [2.553, 6.383, 4.363], [7.911, 1.414, 0.193], [7.893, 7.173, 4.382], [0.172, 6.854, 9.3], [0.524, 10.131, 9.2]]}}, "run_times": ["a learned potential's quench at 7 K/ps in LAMMPS, 4 melts to a run, 4 runs (399 atoms): 2,894 to 4,632 s each on 4 vCPUs (AMD EPYC).", "a learned potential's quench of 6 small cells in LAMMPS (82 atoms): 246 s on 4 vCPUs (AMD EPYC).", "r²SCAN relaxation, 6 runs (82 atoms): 25 to 73 s each on 16 vCPUs (AMD EPYC, Intel Xeon).", "r²SCAN single point, 6 runs (82 atoms): 8 to 16 s each on 16 vCPUs (Intel Xeon).", "HSE06 single point, 6 runs (82 atoms): 26 to 38 s each on 16 vCPUs (Intel Xeon)."]}